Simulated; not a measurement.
{"title": "Electromigration through the bulk of CoSi2: activation energies and diffusion coefficients", "crystal": {"formula": "CoSi2", "structure": "fluorite", "space group": "Fm-3m (225)", "r²SCAN conventional cell's edges in Å, and its angles": [5.316, 5.316, 5.316, 90.0, 90.0, 90.0]}, "method": "Plane-wave PAW DFT in our DFT code, in a periodic cell of 96 sites, at the perfect crystal's lattice at 0 K, with no spin–orbit coupling or zero-point energy. The learned potential PET-MAD proposed the starting structures, and gives none of the values. Structures and vibrations are r²SCAN's, with collinear spin in a defect's cell, started on its Co, with 0.25 eV of Gaussian smearing and k-points about 0.21 Å⁻¹ apart. Energies are single points on an interpolated mesh that is three times as fine, extrapolated from 0.15 eV of smearing to none, each with a search for lower electronic and magnetic states at 0.42 Å⁻¹. PBEsol and RPBE take those structures, scaled to their own volumes of the crystal. The smooth cutoff's middle is 510 eV in r²SCAN and 390 eV in the others. Each energy is corrected to zero pressure, by r²SCAN's stress and bulk modulus. Saddles are from climbing-image elastic bands, and each carrier counts only the lowest routes that were found.", "lab_check": "This method missed its lab check. The main method differed from the measured values of 12 energies of vacancies' formation and migration by 12% on average; 5 elements' activation energies of self-diffusion by 3% on average; 5 elements' diffusion coefficients at high temperatures by a factor of 6.9 on average (all too low); 7 tracers' activation energies in compounds by 27% on average (5 too high); and 4 tracers' diffusion coefficients in compounds by a factor of 110 on average (all too low). Those are in Al, Co, Cu, Mo, MoSi2, Ni2Si, Ni3Al, NiAl, TiAl and W, and we found no firm value for Ru, Rh or Ir. Only the compounds' tracers were outside our limits. Compounds were taken as exactly stoichiometric, though a slight excess of one element can move their energies by more than these misses.", "our_tests": "In r²SCAN, in five or six crystals of high symmetry, cells of over twice the size moved 24 single defects' formation energies by 2% on average (0.13 eV at most), and 10 vacancies' barriers by 2% (0.08 eV). One of those cells' 9 searches for an interstitial missed its lowest form, by 0.2 eV. Denser k-points moved such energies by under 1% on average, and prefactors by up to threefold. A second search, on another potential, repeated 20 of 20 defects' barriers, and VASP's single points differed on 13 by under 1% on average (0.04 eV at most). A search can still miss a lower form or route. ", "about": "A current moves atoms by biasing their diffusion, and this gives that diffusion through the bulk, from the listed carriers alone. Their walks' count of parallel paths can be threefold off. A narrow line's surfaces and boundaries are usually faster. An activation energy is the slope of an Arrhenius plot at 300 °C, and includes the carrier's formation. An element's D is its drift speed under a unit force on its atoms, times kT. It counts only net transport. Cycles that swap like atoms add nothing to it, so a tracer can diffuse many times faster, with a lower activation energy. The faster element's drift first changes the composition, while a void needs whole formula units to leave, whose D is that with the composition kept. The divacancy has one vacancy of each element, and an antisite's vacancy is on the sites that the antisite has joined. Defects are dilute and in equilibrium, which a real film may be far from at 400 °C or less. All methods take their entropies from r²SCAN's classical harmonic vibrations, with any under 1.0 THz raised to that, and with an even thermal expansion to first order. Electrons' and spins' entropies are left out. A compound's formation energies are effective ones: the slope of the Arrhenius plot of a defect's number at 300 °C, at a fixed composition, which is about zero for the defect that holds an excess. An excess of either element is held in solution, though a real crystal may shed it as another phase. The temperatures stand for a working chip, an accelerated test and the hottest step in making its wiring, at zero pressure. The current's force isn't calculated here.", "carriers that rest as other defects, in r²SCAN": {"Co antisite with a vacancy": "2 × Si vacancy and Co interstitial", "Si interstitial": "Si on Co's site and Co interstitial"}, "by composition": {"stoichiometric": {"in any direction": {"each carrier's activation energy at its limiting saddle, eV": {"Co vacancy": {"r²SCAN": 3.43, "PBEsol": 3.27, "RPBE": 3.06}, "Si vacancy": {"r²SCAN": 4.33, "PBEsol": 4.25, "RPBE": 3.69}, "Co antisite with a vacancy": {"r²SCAN": 6.16, "PBEsol": 6.75, "RPBE": 5.65}, "Si antisite with a vacancy": {"r²SCAN": 3.74, "PBEsol": 3.42, "RPBE": 3.21}, "divacancy": {"r²SCAN": 4.01, "PBEsol": 4.01, "RPBE": 3.61}, "Co interstitial": {"r²SCAN": 3.28, "PBEsol": 3.13, "RPBE": 2.91}, "Si interstitial": {"r²SCAN": 4.34, "PBEsol": 3.97, "RPBE": 3.85}}, "Co": {"set mainly, in r²SCAN at 300 °C, by the": "Co interstitial", "activation energy, eV": {"r²SCAN": 3.3, "PBEsol": 3.15, "RPBE": 2.92, "spread": "0.37 eV, or 12% of their mean size"}, "r²SCAN prefactor, cm²/s": 0.001, "r²SCAN activation volume, in atoms' volumes": 0.32}, "Si": {"set mainly, in r²SCAN at 300 °C, by the": "Si antisite with a vacancy", "shares in that control, as d ln D / d ln(the carrier's rate)": {"Si antisite with a vacancy": 0.62, "divacancy": 0.37}, "activation energy, eV": {"r²SCAN": 3.83, "PBEsol": 3.42, "RPBE": 3.42, "spread": "0.41 eV, or 12% of their mean size"}, "r²SCAN prefactor, cm²/s": 0.001, "r²SCAN activation volume, in atoms' volumes": 0.44}, "whole formula units": {"set mainly, in r²SCAN at 300 °C, by the": "Si antisite with a vacancy", "shares in that control, as d ln D / d ln(the carrier's rate)": {"Si antisite with a vacancy": 0.62, "divacancy": 0.37}, "activation energy, eV": {"r²SCAN": 3.83, "PBEsol": 3.42, "RPBE": 3.42, "spread": "0.41 eV, or 12% of their mean size"}, "r²SCAN prefactor, cm²/s": 0.002, "r²SCAN activation volume, in atoms' volumes": 0.44}}}, "0.2 at.% more Co": {"in any direction": {"each carrier's activation energy at its limiting saddle, eV": {"Co vacancy": {"r²SCAN": 4.05, "PBEsol": 3.86, "RPBE": 3.68}, "Si vacancy": {"r²SCAN": 4.02, "PBEsol": 3.95, "RPBE": 3.38}, "Co antisite with a vacancy": {"r²SCAN": 4.91, "PBEsol": 5.57, "RPBE": 4.42}, "Si antisite with a vacancy": {"r²SCAN": 5.3, "PBEsol": 4.89, "RPBE": 4.74}, "divacancy": {"r²SCAN": 4.32, "PBEsol": 4.31, "RPBE": 3.92}, "Co interstitial": {"r²SCAN": 2.65, "PBEsol": 2.54, "RPBE": 2.29}, "Si interstitial": {"r²SCAN": 4.65, "PBEsol": 4.26, "RPBE": 4.16}}, "Co": {"set mainly, in r²SCAN at 300 °C, by the": "Co interstitial", "activation energy, eV": {"r²SCAN": 2.66, "PBEsol": 2.55, "RPBE": 2.3, "spread": "0.36 eV, or 14% of their mean size"}, "r²SCAN prefactor, cm²/s": 0.0002, "r²SCAN activation volume, in atoms' volumes": 0.5}, "Si": {"set mainly, in r²SCAN at 300 °C, by the": "Si vacancy", "activation energy, eV": {"r²SCAN": 4.02, "PBEsol": 3.95, "RPBE": 3.38, "spread": "0.63 eV, or 17% of their mean size"}, "r²SCAN prefactor, cm²/s": 0.2, "r²SCAN activation volume, in atoms' volumes": 1.21}, "whole formula units": {"set mainly, in r²SCAN at 300 °C, by the": "Si vacancy", "activation energy, eV": {"r²SCAN": 4.02, "PBEsol": 3.95, "RPBE": 3.38, "spread": "0.63 eV, or 17% of their mean size"}, "r²SCAN prefactor, cm²/s": 0.3, "r²SCAN activation volume, in atoms' volumes": 1.21}}}, "0.2 at.% more Si": {"in any direction": {"each carrier's activation energy at its limiting saddle, eV": {"Co vacancy": {"r²SCAN": 3.05, "PBEsol": 2.93, "RPBE": 2.7}, "Si vacancy": {"r²SCAN": 4.52, "PBEsol": 4.42, "RPBE": 3.87}, "Co antisite with a vacancy": {"r²SCAN": 6.92, "PBEsol": 7.43, "RPBE": 6.37}, "Si antisite with a vacancy": {"r²SCAN": 2.79, "PBEsol": 2.56, "RPBE": 2.3}, "divacancy": {"r²SCAN": 3.82, "PBEsol": 3.84, "RPBE": 3.43}, "Co interstitial": {"r²SCAN": 3.66, "PBEsol": 3.47, "RPBE": 3.27}, "Si interstitial": {"r²SCAN": 4.14, "PBEsol": 3.8, "RPBE": 3.67}}, "Co": {"set mainly, in r²SCAN at 300 °C, by the": "Si antisite with a vacancy", "activation energy, eV": {"r²SCAN": 2.76, "PBEsol": 2.55, "RPBE": 2.3, "spread": "0.46 eV, or 18% of their mean size"}, "r²SCAN prefactor, cm²/s": 0.0003, "r²SCAN activation volume, in atoms' volumes": 0.53}, "Si": {"set mainly, in r²SCAN at 300 °C, by the": "Si antisite with a vacancy", "activation energy, eV": {"r²SCAN": 2.76, "PBEsol": 2.55, "RPBE": 2.3, "spread": "0.46 eV, or 18% of their mean size"}, "r²SCAN prefactor, cm²/s": 4e-05, "r²SCAN activation volume, in atoms' volumes": 0.53}, "whole formula units": {"set mainly, in r²SCAN at 300 °C, by the": "Co vacancy", "activation energy, eV": {"r²SCAN": 3.05, "PBEsol": 2.93, "RPBE": 2.7, "spread": "0.35 eV, or 12% of their mean size"}, "r²SCAN prefactor, cm²/s": 0.0001, "r²SCAN activation volume, in atoms' volumes": 0.82}}}}, "for reference, copper, calculated alike": {"set mainly, in r²SCAN at 300 °C, by the": "Cu vacancy", "activation energy, eV": {"r²SCAN": 1.96, "PBEsol": 2.07, "RPBE": 1.68, "spread": "0.39 eV, or 20% of their mean size"}, "r²SCAN prefactor, cm²/s": 0.05, "r²SCAN activation volume, in atoms' volumes": 0.83, "log10 of D, in cm²/s": {"100 °C": {"PBEsol": -29.3}, "300 °C": {"r²SCAN": -18.6, "PBEsol": -19.5, "RPBE": -16.1, "spread": 3.4}, "400 °C": {"r²SCAN": -16.0, "PBEsol": -16.8, "RPBE": -13.9, "spread": 2.9}}}, "doubts": ["Some of these results are doubtful; see the notes after them."], "notes_on_the_results": {"doubts": ["For the Co vacancy: One of its main hops, in some method, has a prefactor that is about a hundredfold or more from our hops' median. We haven't tested whether the harmonic approximation holds there, so what it carries may be far off.", "For the Co antisite with a vacancy: The potential's search left paths untried or unsettled that might be lower.", "For the divacancy: In a run of the vibrations the program warned that an open shell of electrons makes a harmonic frequency unsure, so the entropies and prefactors are less sure."]}}